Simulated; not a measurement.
{"series": "Pairs of Y on a site of Al with a defect on a site of O in α-Al2O3, at the charge -1", "what_changes": "the partner", "about": "These values are gathered from the members' own records, and the series may have further members that aren't given here. A pair of members is compared in the methods that have both. The methods disagree on it if two put it in opposite orders, each by more than any stated margin, and it's otherwise too close to tell if one is within that margin. Signs are counted likewise. A percentage is null where the mean size is within the margin. Agreement between methods doesn't show that they're right.", "quantities": [{"quantity": "the relaxation volume with the Fermi level tied to the valence band's edge, in Å³", "methods_and_checks": ["Plane-wave PAW DFT, from supercells' stresses, with each method on its own lattice. Against measurements, and as a share of their mean size, HSE06 missed the volumes of 12 dopants in Si, Ge, GaAs and diamond by 20% on average, the pressure shifts of 16 levels in Si, Ge, GaAs and InP by 19%, and the traceless dipoles of 6 defects in Si and diamond by 26%, with every clear sign right. Most of those levels' shifts are largely the band's own. No other host was checked, and so no oxide or nitride."], "members": [{"member": "C on a site of O", "HSE06": 20.1, "DD-r²SCAN": 20.0, "r²SCAN": 20.2}, {"member": "F on a site of O", "HSE06": 18.7, "DD-r²SCAN": 18.1, "r²SCAN": 18.6}, {"member": "N on a site of O", "note": "In the search this pair lay above its separated parts at every Fermi level, so it isn't bound, and would last only while they can't move.", "HSE06": 16.5, "DD-r²SCAN": 16.4, "r²SCAN": 16.6}], "agreement": {"margin": 0.7, "all methods": {"on_each_member's_sign": {"agree": 3, "disagree": 0}, "on_each_pair's_order": {"agree": 3, "disagree": 0}}, "DD-r²SCAN against HSE06": {"on_each_member's_sign": {"agree": 3, "disagree": 0}, "on_each_pair's_order": {"agree": 3, "disagree": 0}, "mean_difference": -0.267, "mean_absolute_difference_as_percent_of_the_mean_size": 1.4, "mean_absolute_difference_in_changes_between_members_as_percent_of_their_mean_size": 13.9}, "r²SCAN against HSE06": {"on_each_member's_sign": {"agree": 3, "disagree": 0}, "on_each_pair's_order": {"agree": 3, "disagree": 0}, "mean_difference": 0.0333, "mean_absolute_difference_as_percent_of_the_mean_size": 0.5, "mean_absolute_difference_in_changes_between_members_as_percent_of_their_mean_size": 5.6}}}]}